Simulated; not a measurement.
{"formula": "ScAu6Si2", "space_group": "P4/mmm", "property": "orbital make-up of the electronic states", "method": {"name": "r²SCAN, with Löwdin's projections of the states", "program": "our DFT code", "known_error": "In our tests on 61 crystals, our DFT code and VASP agreed within 0.05 eV on a centre and 1 point on a share nine times in ten, but another choice of orbitals often changes a share by 10 to 60% of itself, and typically moves a centre by 0.1 eV, or by 0.3 for an early metal's d and 0.7 for a metal's p."}, "notes": ["Our DFT code projects the states on free atoms' orbitals, made orthogonal by Löwdin's method, and our own script averages over energy, so counts and shares are approximate.", "A shell's centre is the mean energy of the middle 80% of its filled states, over all its element's atoms, and its marks are the means around their 10% and 90% points. Its count includes its share of the bonds, so a formally empty shell has one too.", "Energies are from the Fermi level, and states are counted down to −12 eV, or −17 for Sc 3d and Si 3p. A shell may have gaps between its marks, so its centre is a mean and needn't be a level. Weight in a distant band can pull a mark far out, and the centre too.", "Densities of states are of both spins, and are converged to about 5%, except beside narrow peaks and in dips. Those at the Fermi level are averaged over about 0.1 eV, so beside a steep edge they take in its tail.", "The d shell of Sc is wide enough to take in part of the neighbours' states, so its weight in the filled states and at the Fermi level can be too high.", "These states are calculated without spin–orbit coupling, which would split Au 5d."], "caution": "Some of these results are doubtful; see the notes after them.", "structure": {"cell": {"a": 4.181, "c": 9.029}, "sites": [["Sc", "1a", 0, 0, 0], ["Au", "1b", 0, 0, 0.5], ["Au", "1d", 0.5, 0.5, 0.5], ["Au", "4i", 0, 0.5, 0.2658], ["Si", "2h", 0.5, 0.5, 0.1239]], "relaxed_in": "r²SCAN", "starting_structure": "a guess, made by putting other elements into a known structure and scaling its cell"}, "values": {"filled_shells": {"Sc 3d": {"electrons_per_atom": 1.8, "centre_eV": -2.29, "lower_mark_eV": -6.9, "upper_mark_eV": -0.3}, "Au 5d": {"electrons_per_atom": 9.7, "centre_eV": -4.95, "lower_mark_eV": -6.9, "upper_mark_eV": -2.8}, "Si 3p": {"electrons_per_atom": 3.2, "centre_eV": -4.73, "lower_mark_eV": -8.3, "upper_mark_eV": -1.0}}, "states_at_the_fermi_level_per_eV_per_atom": 0.31, "mean_states_per_eV_per_atom_in_ranges_from_the_fermi_level": {"−1.5 to 0 eV": 0.35, "−0.3 to 0 eV": 0.33, "0 to 0.3 eV": 0.33, "0 to 1.5 eV": 0.4}, "shares_at_the_fermi_level_percent": {"Sc 3d": 26, "Au 5d": 18, "Si 3p": 14, "the rest": 42}, "states_at_the_fermi_level_per_eV_per_atom_of_its_element": {"Sc 3d": 0.72, "Au 5d": 0.083, "Si 3p": 0.2}}, "ground_state": {"method": "r²SCAN", "program": "our DFT code", "energy_above_hull_meV_per_atom": 76, "magnetic_order": "none"}, "notes_on_the_results": {"notes": ["Within 1.5 eV of the Fermi level the density of states, per eV and atom and averaged over about 0.1 eV, is highest (0.69) at the upper end of that range. Within 1.5 eV of the Fermi level it is lowest (0.28) at −0.60 eV.", "The rest of the states lies in shells that aren't named, such as most elements' outer s, or in no orbital, as between the atoms. At the Fermi level it is so large that the named shells are a poor description. Most metals' empty p shells aren't projected on, so their neighbours' counts and shares take in part of that weight."]}, "run_times": {"this_property": ["Our DFT code, r²SCAN single point with density of states (9 atoms, 324 k-points, 2,048-point k-mesh for the density of states): 16 s on 16 vCPUs (AMD EPYC)."]}}